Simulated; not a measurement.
{"material": "F-43m SiGe(110) on Pmc2₁ AlInN₂(100) [wurtzite (11-20)]", "family": "junctions of semiconductors and insulators", "design": {"substrate": "AlInN2", "film": "SiGe", "fit": 1}, "method": "One abrupt interface between two stoichiometric slabs in vacuum, at 0 K, with the film strained to the substrate. Indices are on the axes of each space group's standard setting. Each crystal was relaxed beforehand in r²SCAN+rVV10 in VASP. The learned potential PET-MAD ranked its faces and endings, and with D3 chose the arrangement, and but for magnetic metals and some other magnets set the film's thinning and inner displacements and each slab's far face, which DFT holds as they are. r²SCAN+rVV10 in our DFT code (PAW, 480 eV, dipole correction) relaxed up to 6 Å on each side of the interface, and the same atoms of each slab alone, for up to three pairs of endings. The values are those of the pair with the highest work of separation less the cost of its two cuts, which is the potential's less what the bare slabs gain in DFT. Band edges are those of the unstrained bulk crystals in HSE06, plus any spin–orbit shift from r²SCAN in VASP, lined up by the atoms' potentials in each slab's middle, and followed to the interface along any field there.", "check_against_measurements": {"summary": "The valence offsets were compared with published measurements on 103 pairs, whatever face was measured, and the conduction offsets on 40, many of them derived from measured gaps. They were 0.91 and 0.93 eV off (root mean square). Half of the valence offsets were within 0.38 eV, but 19 missed by over 1 eV, and the worst by 3.9 eV. Sorted afterwards, those with a face that is said to be made neutral by a partly filled plane, or with a warning of a field, did no better than predicting no change, and those with a gap of over 6 eV were about 1.2 eV off. The work and the dipole are unchecked. About a fifth of the library was added after this comparison: most of its magnets, ordered alloys and semimetals, every crystal of over 24 atoms, and those with Pr, Nd or a noble gas.", "properties": {"valence offset": {"bar": "missed, with a mean error in a change of 0.92 eV, against a bar of 0.35 and 1.76 for predicting no change", "least_change_taken_as_resolved": "0.95 eV"}, "conduction offset": {"bar": "missed, with a mean error in a change of 0.70 eV, against a bar of 0.35 and 1.42 for predicting no change", "least_change_taken_as_resolved": "0.95 eV"}}}, "known_limit": "Our DFT code often warns that a k-mesh, which is shifted off Γ, lacks the crystal's symmetry. For 107 bulk crystals with that warning, the HSE06 gaps were within 0.1 eV of VASP's. Its effect on the slabs is untested.", "warnings": ["Under this face, AlInN₂'s ordered cell has planes with unlike shares of In and Al, where a random alloy's are alike. So its bare levels and the values belong to this ordering and ending, and needn't be the alloy's.", "AlInN₂ is a small ordered cell, which stands for a crystal whose mixed atoms are usually disordered. Its gap and band edges may differ from a random one's by a few tenths of an eV.", "Nothing tests how far the two crystals would react in time, or whether this interface could be grown. Other faces, endings or oxygen contents can give very different values."], "caution": "Some of these results are doubtful; see the notes after them.", "substrate": {"formula": "AlInN2", "space_group": "Pmc2_1", "lattice_lengths_A": [3.288, 5.762, 5.368], "face": "(100)", "cells_in_the_ending": 1, "outer_planes_before_relaxing": "In₂N₂, Al₂N₂ at 1.6 Å", "on_the_relaxed_bare_face": "each element's outermost atom lies at a depth of 0.0 Å for N, 0.0 Å for In and 1.6 Å for Al", "hse06_gap_eV": 2.51, "r2scan_rvv10_gap_without_spin_orbit_coupling_eV": 1.75, "spin_orbit_coupling_included": true, "bare_ionisation_energy_eV": 5.72, "bare_electron_affinity_eV": 3.2}, "film": {"formula": "SiGe", "space_group": "F-43m", "lattice_lengths_A": [5.53, 5.53, 5.53], "face": "(110)", "cells_in_the_ending": 1, "outer_planes_before_relaxing": "SiGe, SiGe at 2.0 Å", "on_the_relaxed_bare_face": "each element's outermost atom lies at a depth of 0.0 Å for Ge and 0.8 Å for Si", "note": "The lattice lengths are the unstrained crystal's, and the bare levels the strained film's.", "hse06_gap_eV": 1.01, "r2scan_rvv10_gap_without_spin_orbit_coupling_eV": 0.72, "spin_orbit_coupling_included": true, "bare_ionisation_energy_eV": 5.12, "bare_electron_affinity_eV": 4.12}, "fit": "3 cells of SiGe(110) on 2 of AlInN₂(100), with [001] along [001], in 61.9 Å² and 174 atoms; the film is strained by −1.8% and −2.9% in the plane and +1.7% along its normal", "values": {"valence_offset_eV": 1.67, "conduction_offset_eV": 0.16, "work_of_separation_J_per_m2": 2.14, "shortest_distance_across_A": 1.71, "interface_dipole_eV": 1.08, "alignment": "staggered (type II), with the lower conduction edge in AlInN₂ and the higher valence edge in SiGe"}, "standard_errors": {}, "definitions": {"valence_offset_eV": "The film's valence edge less the substrate's.", "conduction_offset_eV": "The film's conduction edge less the substrate's.", "work_of_separation_J_per_m2": "The energy to part the interface into two relaxed slabs, with the film still strained.", "shortest_distance_across_A": "The shortest distance between an atom of the substrate and one of the film.", "interface_dipole_eV": "How far joining raises the film's levels against the substrate's, from where a common vacuum level puts them."}, "search": ["the learned potential PET-MAD, with D3's dispersion, relaxed 32 placings of 2 pairs of endings, and has a work of separation of 2.11 J/m² for this one", "AlInN₂ ends, before relaxing and in one cell of its face, in In₂N₂, Al₂N₂ at 1.6 Å", "SiGe ends, before relaxing and in one cell of its face, in SiGe, SiGe at 2.0 Å", "AlInN₂'s indices are on its ordered cell's axes, and its (100) is the (11-20) face of its parent wurtzite", "the far face of SiGe, away from the interface, is capped with hydrogen, which the count of atoms includes"], "other_endings": ["in the same DFT with AlInN₂ ending in Al₂N₂, In₂N₂ at 1.6 Å, which ranks 0.46 J/m² behind: valence offset +2.41 eV, conduction offset +0.90 eV, dipole +0.74 eV and work of separation 1.68 J/m², with a bare ionisation energy of 6.79 eV for AlInN₂ and Si–N nearest across (its joined cell's furthest atom, of Si, moved 0.38 Å; less sure, for a field in a slab, charge in r²SCAN's own bands and states deep in a bare slab's gap)"], "bonding": "shortest distance across 1.71 Å (Si–N, the film's atom first); contacts within 1.17 times their covalent radii and 0.7 Å of both atoms' shortest: Si–N 3.2 per nm² at 1.71–1.77 Å, Ge–N 1.6 per nm² at 1.98 Å, Si–In 1.6 per nm² at 2.44 Å, Ge–In 3.2 per nm² at 2.51–2.55 Å", "structure": {"cell_A": [[5.368, 0.0, 0.0], [0.0, 11.524, 0.0], [0.0, 0.0, 57.6]], "symbols": "Al Al N N In In N N Al Al N N In In N N Al Al N N In In N N Al Al N N In In N N Al Al N N In In N N Al Al N N In In N N Al Al N N In In N N Al Al N N In In N N Al Al N N In In N N Al Al N N In In N N Al Al N N In In N N Al Al N N In In N N Ge Si Ge Si Ge Si Ge Si Ge Si Ge Si Ge Si Ge Si Ge Si Ge Si Ge Si Ge Si H H Ge Si Ge Si Ge Si Ge Si Ge Si Ge Si Ge Si Ge Si Ge Si Ge Si Ge Si Ge Si H H Ge Si Ge Si Ge Si Ge Si Ge Si Ge Si Ge Si Ge Si Ge Si Ge Si Ge Si Ge Si H H", "substrate_atoms": 96, "positions_from_the_learned_potential_A": [[2.76, 3.59, 7.53], [0.07, 2.18, 7.53], [4.51, 3.67, 7.21], [1.82, 2.1, 7.22], [5.34, 4.79, 8.8], [2.66, 0.98, 8.8], [2.15, 4.67, 8.92], [4.83, 1.09, 8.92], [2.7, 3.79, 10.56], [0.02, 1.97, 10.56], [4.59, 3.68, 10.51], [1.9, 2.08, 10.51], [0.0, 4.75, 12.17], [2.69, 1.01, 12.17], [2.19, 4.67, 12.17], [4.87, 1.09, 12.17], [2.7, 3.81, 13.81], [0.01, 1.96, 13.81], [4.57, 3.65, 13.81], [1.89, 2.11, 13.81], [0.0, 4.75, 15.46], [2.69, 1.01, 15.46], [2.19, 4.67, 15.46], [4.87, 1.09, 15.46], [2.7, 3.81, 17.1], [0.01, 1.96, 17.1], [4.57, 3.65, 17.1], [1.89, 2.11, 17.1], [0.0, 4.75, 18.75], [2.69, 1.01, 18.75], [2.19, 4.67, 18.75], [4.87, 1.09, 18.75], [2.7, 3.81, 20.39], [0.01, 1.96, 20.39], [4.57, 3.65, 20.39], [1.89, 2.11, 20.39], [0.01, 4.78, 21.99], [2.66, 1.02, 22.07], [2.18, 4.69, 22.03], [4.85, 1.11, 22.08], [2.74, 3.88, 23.66], [0.01, 2.04, 23.65], [4.6, 3.73, 23.67], [1.9, 2.23, 23.69], [0.14, 4.53, 25.38], [2.09, 1.06, 25.44], [2.26, 4.8, 25.33], [5.14, 1.45, 25.47], [2.76, 9.35, 7.53], [0.07, 7.94, 7.53], [4.51, 9.43, 7.21], [1.82, 7.86, 7.22], [5.34, 10.55, 8.8], [2.66, 6.74, 8.8], [2.15, 10.43, 8.92], [4.83, 6.86, 8.92], [2.7, 9.56, 10.56], [0.02, 7.73, 10.56], [4.59, 9.44, 10.51], [1.9, 7.85, 10.51], [0.0, 10.51, 12.17], [2.69, 6.78, 12.17], [2.19, 10.43, 12.17], [4.87, 6.86, 12.17], [2.7, 9.57, 13.81], [0.01, 7.72, 13.81], [4.57, 9.41, 13.81], [1.89, 7.87, 13.81], [0.0, 10.51, 15.46], [2.69, 6.78, 15.46], [2.19, 10.43, 15.46], [4.87, 6.86, 15.46], [2.7, 9.57, 17.1], [0.01, 7.72, 17.1], [4.57, 9.41, 17.1], [1.89, 7.87, 17.1], [0.0, 10.51, 18.75], [2.69, 6.78, 18.75], [2.19, 10.43, 18.75], [4.87, 6.86, 18.75], [2.7, 9.57, 20.39], [0.01, 7.72, 20.39], [4.57, 9.41, 20.39], [1.89, 7.87, 20.39], [5.35, 10.52, 22.06], [2.66, 6.78, 22.03], [2.15, 10.47, 21.92], [4.82, 6.85, 22.03], [2.59, 9.61, 23.55], [5.28, 7.72, 23.64], [4.45, 9.38, 23.68], [1.78, 7.9, 23.6], [5.28, 10.43, 25.37], [2.02, 7.08, 25.5], [1.87, 10.63, 24.83], [5.14, 6.75, 25.44], [0.4, 2.46, 49.17], [1.76, 4.38, 49.18], [3.07, 0.54, 47.2], [4.44, 2.46, 47.2], [0.38, 2.46, 45.21], [1.76, 0.54, 45.21], [3.07, 0.53, 43.23], [4.44, 2.45, 43.23], [0.39, 2.45, 41.24], [1.76, 0.53, 41.24], [3.07, 0.53, 39.25], [4.44, 2.45, 39.25], [0.39, 2.45, 37.26], [1.76, 0.53, 37.26], [3.07, 0.53, 35.27], [4.44, 2.45, 35.27], [0.39, 2.45, 33.28], [1.76, 0.53, 33.28], [3.1, 0.59, 31.35], [4.49, 2.51, 31.21], [0.37, 2.54, 29.12], [1.61, 0.6, 29.52], [3.04, 0.62, 27.75], [4.58, 2.18, 26.93], [4.83, 2.46, 50.39], [2.69, 4.38, 50.35], [0.4, 6.3, 49.17], [1.76, 8.22, 49.18], [3.07, 4.38, 47.2], [4.44, 6.3, 47.2], [0.38, 6.3, 45.21], [1.76, 4.38, 45.21], [3.07, 4.38, 43.23], [4.44, 6.3, 43.23], [0.39, 6.3, 41.24], [1.76, 4.38, 41.24], [3.07, 4.38, 39.25], [4.44, 6.3, 39.25], [0.39, 6.3, 37.26], [1.76, 4.38, 37.26], [3.07, 4.38, 35.27], [4.44, 6.3, 35.27], [0.39, 6.3, 33.28], [1.76, 4.38, 33.28], [3.05, 4.38, 31.24], [4.5, 6.25, 31.21], [0.44, 6.23, 29.15], [1.91, 4.36, 29.11], [3.22, 4.4, 26.97], [4.54, 6.53, 27.09], [4.83, 6.31, 50.39], [2.69, 8.23, 50.35], [0.4, 10.14, 49.17], [1.76, 0.54, 49.18], [3.07, 8.22, 47.2], [4.44, 10.14, 47.2], [0.38, 10.14, 45.21], [1.76, 8.22, 45.21], [3.07, 8.22, 43.23], [4.44, 10.14, 43.23], [0.39, 10.14, 41.24], [1.76, 8.22, 41.24], [3.07, 8.22, 39.25], [4.44, 10.14, 39.25], [0.39, 10.14, 37.26], [1.76, 8.22, 37.26], [3.07, 8.22, 35.27], [4.44, 10.14, 35.27], [0.39, 10.14, 33.28], [1.76, 8.22, 33.28], [3.11, 8.16, 31.35], [4.39, 10.14, 31.35], [0.36, 10.12, 29.42], [1.7, 8.17, 29.46], [3.0, 8.23, 27.56], [4.25, 10.18, 27.58], [4.83, 10.15, 50.39], [2.69, 0.54, 50.35]], "relaxed_positions_A": [[2.76, 3.59, 7.53], [0.07, 2.18, 7.53], [4.51, 3.67, 7.21], [1.82, 2.1, 7.22], [5.34, 4.79, 8.8], [2.66, 0.98, 8.8], [2.15, 4.67, 8.92], [4.83, 1.09, 8.92], [2.7, 3.79, 10.56], [0.02, 1.97, 10.56], [4.59, 3.68, 10.51], [1.9, 2.08, 10.51], [0.0, 4.75, 12.17], [2.69, 1.01, 12.17], [2.19, 4.67, 12.17], [4.87, 1.09, 12.17], [2.7, 3.81, 13.81], [0.01, 1.96, 13.81], [4.57, 3.65, 13.81], [1.89, 2.11, 13.81], [0.0, 4.75, 15.46], [2.69, 1.01, 15.46], [2.19, 4.67, 15.46], [4.87, 1.09, 15.46], [2.7, 3.81, 17.1], [0.01, 1.96, 17.1], [4.57, 3.65, 17.1], [1.89, 2.11, 17.1], [0.0, 4.75, 18.75], [2.69, 1.01, 18.75], [2.19, 4.67, 18.75], [4.87, 1.09, 18.75], [2.7, 3.81, 20.39], [0.01, 1.96, 20.39], [4.57, 3.65, 20.39], [1.89, 2.11, 20.39], [0.02, 4.79, 21.98], [2.65, 1.02, 22.1], [2.18, 4.7, 22.03], [4.85, 1.12, 22.11], [2.73, 3.89, 23.68], [0.01, 2.09, 23.67], [4.58, 3.78, 23.64], [1.9, 2.24, 23.69], [0.15, 4.44, 25.39], [2.01, 1.09, 25.5], [2.25, 4.79, 25.38], [5.26, 1.88, 25.61], [2.76, 9.35, 7.53], [0.07, 7.94, 7.53], [4.51, 9.43, 7.21], [1.82, 7.86, 7.22], [5.34, 10.55, 8.8], [2.66, 6.74, 8.8], [2.15, 10.43, 8.92], [4.83, 6.86, 8.92], [2.7, 9.56, 10.56], [0.02, 7.73, 10.56], [4.59, 9.44, 10.51], [1.9, 7.85, 10.51], [0.0, 10.51, 12.17], [2.69, 6.78, 12.17], [2.19, 10.43, 12.17], [4.87, 6.86, 12.17], [2.7, 9.57, 13.81], [0.01, 7.72, 13.81], [4.57, 9.41, 13.81], [1.89, 7.87, 13.81], [0.0, 10.51, 15.46], [2.69, 6.78, 15.46], [2.19, 10.43, 15.46], [4.87, 6.86, 15.46], [2.7, 9.57, 17.1], [0.01, 7.72, 17.1], [4.57, 9.41, 17.1], [1.89, 7.87, 17.1], [0.0, 10.51, 18.75], [2.69, 6.78, 18.75], [2.19, 10.43, 18.75], [4.87, 6.86, 18.75], [2.7, 9.57, 20.39], [0.01, 7.72, 20.39], [4.57, 9.41, 20.39], [1.89, 7.87, 20.39], [5.35, 10.51, 22.1], [2.66, 6.79, 22.04], [2.15, 10.47, 21.9], [4.82, 6.84, 22.02], [2.57, 9.61, 23.54], [5.27, 7.68, 23.64], [4.42, 9.33, 23.68], [1.76, 7.89, 23.62], [5.33, 10.19, 25.41], [2.01, 7.04, 25.52], [1.79, 10.71, 24.72], [5.14, 6.72, 25.45], [0.43, 2.49, 49.19], [1.78, 4.41, 49.21], [3.09, 0.57, 47.22], [4.47, 2.49, 47.22], [0.41, 2.49, 45.23], [1.78, 0.57, 45.24], [3.1, 0.56, 43.25], [4.47, 2.49, 43.25], [0.41, 2.49, 41.26], [1.78, 0.56, 41.26], [3.1, 0.56, 39.27], [4.47, 2.49, 39.27], [0.41, 2.49, 37.28], [1.78, 0.56, 37.28], [3.1, 0.56, 35.29], [4.47, 2.49, 35.29], [0.41, 2.49, 33.3], [1.78, 0.56, 33.3], [3.11, 0.6, 31.37], [4.49, 2.53, 31.26], [0.41, 2.58, 29.19], [1.64, 0.6, 29.53], [3.06, 0.63, 27.73], [4.55, 2.28, 27.12], [4.85, 2.5, 50.41], [2.71, 4.41, 50.37], [0.43, 6.33, 49.19], [1.78, 8.25, 49.21], [3.09, 4.41, 47.22], [4.47, 6.33, 47.22], [0.41, 6.33, 45.23], [1.78, 4.41, 45.24], [3.1, 4.41, 43.25], [4.47, 6.33, 43.25], [0.41, 6.33, 41.26], [1.78, 4.41, 41.26], [3.1, 4.41, 39.27], [4.47, 6.33, 39.27], [0.41, 6.33, 37.28], [1.78, 4.41, 37.28], [3.1, 4.41, 35.29], [4.47, 6.33, 35.29], [0.41, 6.33, 33.3], [1.78, 4.41, 33.3], [3.09, 4.41, 31.29], [4.51, 6.28, 31.25], [0.44, 6.26, 29.18], [1.91, 4.41, 29.19], [3.23, 4.42, 27.06], [4.54, 6.53, 27.11], [4.85, 6.34, 50.41], [2.71, 8.26, 50.37], [0.43, 10.18, 49.19], [1.78, 0.57, 49.21], [3.09, 8.25, 47.22], [4.47, 10.17, 47.22], [0.41, 10.17, 45.23], [1.78, 8.25, 45.24], [3.1, 8.25, 43.25], [4.47, 10.17, 43.25], [0.41, 10.17, 41.26], [1.78, 8.25, 41.26], [3.1, 8.25, 39.27], [4.47, 10.17, 39.27], [0.41, 10.17, 37.28], [1.78, 8.25, 37.28], [3.1, 8.25, 35.29], [4.47, 10.17, 35.29], [0.41, 10.17, 33.3], [1.78, 8.25, 33.3], [3.12, 8.2, 31.36], [4.42, 10.16, 31.37], [0.38, 10.14, 29.44], [1.72, 8.2, 29.48], [2.99, 8.24, 27.55], [4.27, 10.18, 27.6], [4.85, 10.18, 50.41], [2.71, 0.57, 50.37]], "largest_force_eV_per_A": 0.059}, "notes_on_the_results": {"warnings": ["Alone, the slab of SiGe has states deep in its gap, as a face that isn't fully reconstructed does. Its bare levels, the dipole and the work may therefore be far from a real surface's, and so may the line-up where the crystals hardly bond."]}, "run_times": ["structure search with the learned potential PET-MAD and D3 (174 atoms): 341 s on 16 vCPUs (AMD EPYC).", "r²SCAN+rVV10 potentials and edges of a bulk crystal in our DFT code, 2 runs (2 to 8 atoms): 3 to 5 s each on 16 vCPUs (AMD EPYC).", "HSE06 band edges of a bulk crystal in our DFT code, 2 runs (2 to 8 atoms): 4 to 9 s each on 16 vCPUs (AMD EPYC).", "r²SCAN+rVV10 relaxation of a slab in our DFT code, 5 runs (78 to 174 atoms): 71 to 565 s each on 16 vCPUs (AMD EPYC).", "r²SCAN+rVV10 single point of a slab in our DFT code, 5 runs (78 to 174 atoms): 34 to 293 s each on 16 vCPUs (AMD EPYC, Intel Xeon)."]}